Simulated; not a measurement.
{"material": "amorphous Si₄₈Ta₃₁Al₁₂Ti₉ oxide", "family": "silicate, aluminate and oxynitride glasses", "design": {"Al": 12, "Mg": 0, "Sr": 0, "La": 0, "Y": 0, "Sc": 0, "Ta": 31, "Ti": 9, "nitrogen": 0}, "nominal_atomic_percent": {"Si": 15.51, "Ta": 10.02, "Al": 3.88, "Ti": 2.91, "O": 67.69}, "method": "One small cell of this glass, which a learned potential quenched from the melt. r²SCAN in the DFT code relaxed the atoms without spin, in a cell whose volume the potential had set, and HSE06 was run on the result. A gap lies between a cell's highest filled and lowest empty levels at Γ, so tail and defect states count. The formation energy is from the elements' crystals and O₂ and N₂ molecules, with no correction. The quench is many orders of magnitude faster than any real melt's, and the glass has no hydrogen or pores, so a deposited film may be denser or lighter. This composition may crystallise or unmix when it is really melted.", "check_against_measurements": "None of these values has been checked against measurements.", "atoms_in_the_cell": {"Al": 2, "O": 55, "Si": 13, "Ta": 8, "Ti": 3}, "shows_crystalline_order": false, "formation_energy_ev_per_atom": -2.957, "r2scan_gap_ev": 3.652, "hse06_gap_ev": 4.983, "relaxation": {"converged": true, "steps": 11, "energy_change_ev": -0.253, "largest_force_left_ev_per_angstrom": 0.042}, "structure_from_the_learned_potential": {"cubic_cell_side_angstrom": 10.827, "positions_angstrom": {"Al": [[4.889, 7.706, 4.523], [0.733, 1.921, 4.402]], "O": [[5.511, 7.521, 0.516], [1.879, 9.863, 1.566], [4.715, 6.355, 5.6], [4.455, 4.041, 3.775], [10.362, 9.806, 2.67], [8.224, 7.248, 6.635], [8.26, 9.857, 4.744], [2.933, 3.607, 10.384], [9.145, 7.722, 3.576], [7.817, 3.438, 0.637], [6.759, 5.652, 1.848], [3.895, 1.674, 2.745], [6.911, 4.574, 5.5], [3.02, 0.89, 10.549], [1.919, 5.917, 0.696], [8.078, 5.708, 8.849], [5.189, 9.916, 10.169], [3.926, 8.932, 5.222], [0.183, 0.058, 8.572], [3.113, 0.527, 5.753], [4.286, 10.113, 7.669], [0.898, 7.608, 2.816], [0.387, 0.857, 5.749], [8.014, 8.081, 10.512], [7.635, 10.698, 0.19], [9.176, 5.605, 0.797], [6.033, 0.631, 3.906], [10.782, 7.777, 10.82], [10.378, 3.15, 4.64], [2.414, 3.797, 2.151], [2.926, 2.014, 8.174], [5.238, 2.257, 5.876], [2.927, 8.418, 10.74], [4.709, 7.055, 2.932], [6.264, 1.486, 9.195], [7.178, 8.985, 2.316], [10.728, 0.311, 0.441], [7.826, 2.108, 5.217], [3.683, 4.056, 6.652], [6.182, 1.632, 1.417], [6.82, 9.109, 8.196], [0.175, 8.907, 5.136], [1.952, 9.349, 7.045], [0.846, 1.234, 2.819], [6.614, 8.125, 4.753], [8.505, 4.313, 3.114], [2.34, 2.723, 4.63], [4.826, 10.257, 1.796], [9.308, 4.864, 6.465], [0.839, 2.254, 9.788], [9.293, 9.67, 7.161], [9.102, 1.653, 9.754], [10.203, 6.703, 8.383], [6.578, 0.095, 6.504], [4.378, 5.191, 1.01]], "Si": [[3.345, 9.866, 6.367], [7.814, 8.663, 3.742], [8.046, 4.719, 1.604], [5.316, 6.352, 1.631], [0.546, 10.809, 1.883], [2.454, 2.198, 9.726], [5.272, 0.86, 2.489], [10.602, 1.026, 9.808], [8.955, 6.066, 7.49], [2.898, 4.612, 0.823], [10.605, 8.501, 3.632], [3.255, 3.038, 3.293], [6.447, 1.256, 5.355]], "Ta": [[7.396, 1.72, 10.672], [0.261, 10.151, 6.724], [6.619, 9.093, 0.524], [8.688, 3.798, 4.937], [9.231, 6.746, 10.108], [1.495, 7.739, 0.975], [7.682, 9.072, 6.488], [5.058, 4.576, 5.48]], "Ti": [[3.37, 2.22, 6.437], [3.527, 10.104, 0.41], [5.795, 10.581, 8.464]]}}, "structure_relaxed_by_dft": {"cubic_cell_side_angstrom": 10.827, "positions_angstrom": {"Al": [[4.884, 7.714, 4.491], [0.73, 1.88, 4.376]], "O": [[5.654, 7.515, 0.538], [1.809, 9.816, 1.506], [4.718, 6.385, 5.589], [4.438, 4.083, 3.835], [10.314, 9.815, 2.633], [8.08, 7.218, 6.686], [8.246, 9.878, 4.743], [2.961, 3.569, 10.42], [9.095, 7.743, 3.53], [7.731, 3.459, 0.668], [6.766, 5.672, 1.957], [3.901, 1.746, 2.76], [6.902, 4.547, 5.547], [3.018, 0.857, 10.572], [1.954, 5.89, 0.702], [8.17, 5.651, 8.87], [5.268, 9.938, 10.254], [3.985, 8.972, 5.231], [0.101, 0.095, 8.495], [3.186, 0.555, 5.782], [4.23, 10.088, 7.728], [0.853, 7.617, 2.789], [0.423, 0.78, 5.714], [8.14, 8.103, 10.392], [7.739, 10.711, 0.207], [9.142, 5.591, 0.771], [5.998, 0.676, 3.927], [0.058, 7.731, 10.726], [10.334, 3.059, 4.672], [2.433, 3.835, 2.178], [3.022, 1.987, 8.223], [5.248, 2.296, 5.917], [3.047, 8.372, 0.035], [4.64, 7.078, 2.891], [6.274, 1.484, 9.215], [7.184, 9.047, 2.256], [10.725, 0.312, 0.388], [7.81, 2.102, 5.24], [3.693, 4.071, 6.711], [6.144, 1.543, 1.381], [6.791, 9.16, 8.227], [0.113, 8.911, 5.096], [1.939, 9.357, 6.977], [0.84, 1.216, 2.78], [6.609, 8.135, 4.689], [8.521, 4.303, 3.129], [2.315, 2.724, 4.648], [4.674, 10.257, 1.926], [9.329, 4.907, 6.412], [0.868, 2.237, 9.747], [9.246, 9.569, 7.144], [9.104, 1.721, 9.767], [10.193, 6.768, 8.3], [6.542, 0.082, 6.509], [4.43, 5.184, 0.991]], "Si": [[3.355, 9.881, 6.362], [7.792, 8.717, 3.706], [8.027, 4.718, 1.63], [5.335, 6.36, 1.636], [0.509, 10.795, 1.841], [2.479, 2.17, 9.75], [5.231, 0.868, 2.511], [10.585, 1.044, 9.768], [8.946, 6.076, 7.46], [2.942, 4.601, 0.836], [10.553, 8.508, 3.588], [3.248, 3.084, 3.342], [6.424, 1.263, 5.38]], "Ta": [[7.395, 1.716, 10.682], [0.235, 10.097, 6.692], [6.745, 9.073, 0.42], [8.668, 3.791, 4.952], [9.294, 6.704, 10.071], [1.527, 7.709, 0.984], [7.639, 9.059, 6.472], [5.045, 4.61, 5.533]], "Ti": [[3.393, 2.245, 6.478], [3.532, 10.094, 0.48], [5.745, 10.592, 8.469]]}}, "run_times": ["a learned potential's quench at 7 K/ps in LAMMPS, 4 melts to a run, 4 runs (399 to 403 atoms): 2,616 to 2,755 s each on 4 vCPUs (Intel Xeon).", "a learned potential's quench of 6 small cells in LAMMPS (80 atoms): 174 s on 4 vCPUs (AMD EPYC).", "r²SCAN relaxation, 6 runs (80 to 84 atoms): 32 to 125 s each on 16 vCPUs (AMD EPYC, Intel Xeon).", "r²SCAN single point, 6 runs (80 to 84 atoms): 7 to 18 s each on 16 vCPUs (AMD EPYC, Intel Xeon).", "HSE06 single point, 6 runs (80 to 84 atoms): 19 to 54 s each on 16 vCPUs (AMD EPYC, Intel Xeon)."]}